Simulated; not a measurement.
{"property": "segregation of a dopant, solute or vacancy to a planar fault", "host": "Ir", "host_structure": "fcc", "fault": "intrinsic stacking fault on (1 1 1)", "guest": "interstitial F", "series": ["Interstitials at the intrinsic stacking fault on (1 1 1) in fcc Ir"], "definition": "A segregation energy is that of the cell with the guest at a site, less that with it at the reference, 9.4 Å from the fault's middle. A negative one means that the fault binds the guest.", "method": "r²SCAN, with plane waves and PAW, in a fixed periodic cell of 132 sites, in which the faults lie 24 Å apart and the guest 9.4 Å from its images. The learned potential PET-MAD, which knows no charge, relaxed 11 starts, in the empty spheres near the fault and far from it. r²SCAN relaxed every atom from 5 starts, among them the potential's lowest forms, keeping each start's symmetry. The plane waves faded out smoothly about a cutoff of 570 eV, with Gaussian smearing of 0.2 eV, and energies are taken to zero width. It was relaxed on 4×4×1 k-points, and its energy is on 7×7×2. The DFT code's search for lower electronic states ran on each final structure, on the coarser mesh, and included magnetic ones. PBEsol and RPBE repeated the main sites as single points on r²SCAN's structures, at 510 and 510 eV. The structures were scaled by 0.996 for PBEsol and 1.011 for RPBE, which brings the pure host to that functional's own volume. There is no spin–orbit coupling, and no vibration or temperature. Neighbours are listed out to 3.32 Å, or to 1.22 times the nearest one's distance if that is more.", "known_errors": "These segregation energies haven't been checked against measurements. Wider or longer cells, or denser k-meshes, moved the energies of ten substitutional solutes in nonmagnetic elemental metals by 0.005 eV (5%) on average, and at most by 0.02. Larger cells weren't tried in compounds. A search with three times the starts and no symmetry changed one of 13 cases drawn at random, none of them an interstitial, by over 0.01 eV. That was Ni in TiN, by 0.06, which can leave its site in several directions. A metal's expansion is an estimate, corrected by the finer mesh's stress and a guessed stiffness, and can differ by 0.05 Å from its relaxed structure's.", "segregation_energy_on_the_lowest_site_found_in_the_fault's_own_layers_eV": {"r2SCAN": -0.08, "PBEsol": -0.077, "RPBE": -0.088}, "agreement": "The methods agree on the sign. They span 0.011, or 13% of their mean size.", "sites": [{"height_ang": 0.58, "segregation_energy_eV": {"r2SCAN": 0.325}, "r2SCAN": {"neighbours_ang": "3 Ir at 2.029, 1 Ir at 2.043, 1 Ir at 2.817, 3 Ir at 3.133, 6 Ir at 3.212", "bader_charge_e": -0.67, "segregation_on_the_coarser_mesh_eV": 0.367}}, {"height_ang": 0.59, "segregation_energy_eV": {"r2SCAN": 0.248}, "r2SCAN": {"neighbours_ang": "3 Ir at 2.006, 3 Ir at 2.496, 3 Ir at 3.125, 3 Ir at 3.161", "bader_charge_e": -0.69, "segregation_on_the_coarser_mesh_eV": 0.276}}, {"height_ang": 2.71, "segregation_energy_eV": {"r2SCAN": -0.08, "PBEsol": -0.077, "RPBE": -0.088}, "r2SCAN": {"neighbours_ang": "1 Ir at 2.015, 3 Ir at 2.023, 6 Ir at 3.130, 3 Ir at 3.171, 3 Ir at 3.248", "bader_charge_e": -0.66, "segregation_on_the_coarser_mesh_eV": -0.063}}, {"height_ang": 3.91, "segregation_energy_eV": {"r2SCAN": 0.041}, "r2SCAN": {"neighbours_ang": "1 Ir at 2.005, 3 Ir at 2.017, 9 Ir at 3.166, 3 Ir at 3.198", "bader_charge_e": -0.66, "segregation_on_the_coarser_mesh_eV": 0.048}}, {"height_ang": 9.43, "role": "the reference", "stands_at_eV": 0.0, "r2SCAN": {"neighbours_ang": "3 Ir at 2.008, 1 Ir at 2.014, 3 Ir at 3.167, 6 Ir at 3.173, 3 Ir at 3.194", "bader_charge_e": -0.66}}], "relaxation_volume_at_the_reference_from_the_cell's_pressure_r2SCAN_ang3": 14.3, "clean_fault_r2SCAN": {"energy_mJ_per_m2": 437, "expansion_along_the_normal_ang": 0.01, "volume_for_each_site_ang3": 14.22}, "perfect_crystal_r2SCAN": {"space_group": "Fm-3m (225)", "unstrained_cell_to_which_the_indices_refer": {"a_ang": 3.845, "b_ang": 3.845, "c_ang": 3.845, "alpha": 90.0, "beta": 90.0, "gamma": 90.0}, "bulk_modulus_at_fixed_shape_and_sites_GPa": 377}, "structures_r2SCAN": {"about": "The atoms are those nearest the guest, in Å from it, with z along the fault's normal.", "cell_ang": [[8.157, -4.709, 0.0], [0.0, 9.419, 0.0], [0.0, 0.0, 24.431]], "at_a_height_of_2.71_ang": ["F 0.000 0.000 0.000", "Ir 0.000 0.000 -2.015", "Ir -1.630 -0.941 0.741", "Ir 0.000 1.882 0.741", "Ir 1.630 -0.941 0.741", "Ir 1.342 2.340 -1.587", "Ir 2.697 -0.008 -1.587", "Ir -1.355 -2.332 -1.587", "Ir 1.355 -2.332 -1.587", "Ir -2.697 -0.008 -1.587", "Ir -1.342 2.340 -1.587", "Ir 2.689 1.553 0.641", "Ir 0.000 -3.105 0.641", "Ir -2.689 1.553 0.641", "Ir -1.353 0.781 2.848", "Ir 0.000 -1.562 2.848", "Ir 1.353 0.781 2.848", "Ir -1.440 -0.831 -3.927", "Ir 0.000 1.662 -3.927", "Ir 1.440 -0.831 -3.927", "Ir -1.387 3.988 0.653", "Ir 2.760 -3.195 0.653", "Ir -2.762 -1.594 2.926", "Ir 2.762 -1.594 2.926", "Ir 0.000 3.189 2.926", "Ir 2.712 1.566 -3.836", "Ir 0.000 -3.132 -3.836", "Ir -2.712 1.566 -3.836", "Ir 4.067 2.348 -1.581", "Ir 0.000 -4.696 -1.581"], "at_the_reference": ["F 0.000 0.000 0.000", "Ir -1.637 -0.945 0.680", "Ir 0.000 1.890 0.680", "Ir 1.637 -0.945 0.680", "Ir 0.000 0.000 -2.014", "Ir 2.698 1.557 0.572", "Ir 0.000 -3.115 0.572", "Ir -2.698 1.557 0.572", "Ir 1.345 2.346 -1.661", "Ir 2.704 -0.009 -1.661", "Ir -1.360 -2.338 -1.661", "Ir 1.360 -2.338 -1.661", "Ir -2.704 -0.009 -1.661", "Ir -1.345 2.346 -1.661", "Ir -1.355 0.782 2.784", "Ir 0.000 -1.565 2.784", "Ir 1.355 0.782 2.784", "Ir -1.389 3.987 0.576", "Ir 2.758 -3.197 0.576", "Ir -2.757 -1.592 2.868", "Ir -1.404 0.810 -3.966", "Ir 0.000 -1.621 -3.966", "Ir 1.404 0.810 -3.966", "Ir 2.757 -1.592 2.868", "Ir 0.000 3.184 2.868", "Ir 4.066 2.347 -1.663", "Ir 0.000 -4.694 -1.663", "Ir -4.066 2.347 -1.663", "Ir -2.725 -1.574 -3.891", "Ir 2.725 -1.574 -3.891"]}, "run_times": ["r²SCAN relaxation of the perfect crystal, in the DFT code (1 atoms): 14 s on 8 vCPUs (AMD EPYC).", "r²SCAN relaxation of a fault, with single points of it and of the perfect crystal, in the DFT code, in which at least one calculation stopped for want of memory (11 atoms): 489 s on 16 vCPUs (AMD EPYC).", "a search of a guest's sites and forms on the learned potential PET-MAD (132 atoms): 86 s on 16 vCPUs (AMD EPYC).", "r²SCAN runs of the wide cell without a guest, in the DFT code, 2 runs (132 atoms): 148 to 470 s each on 16 vCPUs (AMD EPYC).", "r²SCAN relaxation and single point of a guest at one site, in the DFT code, 5 runs (133 atoms): 2,539 to 4,730 s each on 16 vCPUs (AMD EPYC, Intel Xeon).", "PBEsol search for the perfect crystal's volume, in the DFT code (1 atoms): 5 s on 8 vCPUs (AMD EPYC).", "PBEsol single points on r²SCAN's structures, in the DFT code, 2 runs (133 atoms): 1,268 to 1,355 s each on 16 vCPUs (AMD EPYC).", "RPBE search for the perfect crystal's volume, in the DFT code (1 atoms): 4 s on 8 vCPUs (AMD EPYC).", "RPBE single points on r²SCAN's structures, in the DFT code, 2 runs (133 atoms): 1,208 to 1,485 s each on 16 vCPUs (AMD EPYC)."]}